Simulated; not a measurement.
{"formula": "La2Pd8As", "space_group": "Amm2", "property": "Bader charges", "method": {"name": "r²SCAN, with Bader's analysis of the density", "program": "our DFT code", "known_error": "In our tests on over 100 crystals, our DFT code's and VASP's mean charges of an element differed by 0.01 e in the median, and by about 0.3 e at most, in perchlorates, where our DFT code's match a calculation with all the electrons."}, "notes": ["Sites are numbered by element in the order of the structure's list, and are given only where an element's atoms differ by 0.05 e or more.", "A Bader charge is not an oxidation state: in a salt it's usually smaller, and in an alloy it also counts how the atoms share the space.", "Our own script averages the atoms' charges, and gives any maximum of the density on a bond between two like atoms of a non-metal or metalloid to those atoms.", "Electrons between the atoms, as in an electride, count as an atom's unless the density has a maximum there."], "values": {"mean_charges_e": {"La": 1.69, "Pd": -0.4, "As": -0.16}, "charges_of_unlike_sites_e": {"Pd1": -0.31, "Pd2": -0.56, "Pd3": -0.42, "Pd4": -0.36, "Pd5": -0.39}, "mean_basin_volumes_Å3": {"La": 21.2, "Pd": 18.5, "As": 17.6}}, "structure": {"cell": {"a": 4.367, "b": 17.685, "c": 5.392}, "sites": [["La", "4d", 0, 0.1273, 0], ["Pd", "2a", 0, 0, 0.5041], ["Pd", "2b", 0.5, 0, 0.1672], ["Pd", "4d", 0, 0.2032, 0.4974], ["Pd", "4e", 0.5, 0.1151, 0.5017], ["Pd", "4e", 0.5, 0.2462, 0.2365], ["As", "2b", 0.5, 0, 0.7312]], "relaxed_in": "r²SCAN", "starting_structure": "a guess, made by putting other elements into another crystal's structure, and relaxing or resizing it with learned potentials"}, "ground_state": {"method": "r²SCAN", "program": "our DFT code", "energy_above_hull_meV_per_atom": 0, "magnetic_order": "none"}, "run_times": {"this_property": ["Our DFT code, r²SCAN single point with Bader charges (11 atoms, 432 k-points): 50 s on 4 vCPUs (AMD EPYC)."]}}